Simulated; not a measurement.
{"title": "On GaN(0001), with three F for every four top Ga atoms, one Ga atom takes 3 I in exchange for the surface's halide", "sort": "ligand exchange", "series": [{"series": "On fluorides and fluorinated surfaces, a metal atom takes 3 I in exchange for the surface's halide", "what_changes": "the surface", "here": "GaN(0001), with three F for every four top Ga atoms"}, {"series": "On GaN(0001), with three F for every four top Ga atoms, one Ga atom takes 3 of an anionic ligand in exchange for the surface's halide", "what_changes": "the ligand", "here": "I"}, {"series": "On GaN(0001), with three F for every four top Ga atoms, one Ga atom takes one I after another", "what_changes": "their number", "here": 3}, {"series": "On fluorides and fluorinated surfaces, a metal atom takes as many I as its valence", "what_changes": "the surface", "here": "GaN(0001), with three F for every four top Ga atoms"}], "method": "The structures were to be converged with r²SCAN+rVV10 on a slab, in the DFT code, after any search for them with a learned potential.", "no_result": "DFT gave no minimum for the Ga atom with 2 I on it. As it relaxed the proposed forms, a ligand was no longer bonded to the reacting atom.", "run_times": ["r²SCAN+rVV10 relaxation, with the learned potential PET-MAD choosing the steps, 9 runs (152 atoms): 86 to 282 s each on 16 vCPUs (AMD EPYC, Intel Xeon).", "r²SCAN+rVV10 single point, with a search for lower electronic states, 9 runs (152 atoms): 97 to 239 s each on 16 vCPUs (AMD EPYC, AMD EPYC 9755, Intel Xeon, Intel Xeon 6975P-C, Intel Xeon Platinum 8488C).", "search for low forms with the learned potential PET-MAD and D3(BJ), 6 runs (152 atoms): 1,419 to 3,338 s each on 16 vCPUs (AMD EPYC, Intel Xeon).", "rev-vdW-DF2 single point, with a search for lower electronic states, 2 runs (152 atoms): 121 to 170 s each on 16 vCPUs (AMD EPYC 9755, Intel Xeon).", "RPBE single point, with a search for lower electronic states, 2 runs (152 atoms): 100 to 164 s each on 16 vCPUs (AMD EPYC 9755, Intel Xeon).", "HSE06-D3(BJ) single point, with a search for lower electronic states (152 atoms): 371 s on 16 vCPUs (AMD EPYC).", "ωB97M-V single point, with a search for lower electronic states (152 atoms): 1,435 s on 16 vCPUs (Intel Xeon).", "HSE06-D3(BJ) single point, with a search for lower electronic states (152 atoms): 25 s on one H100.", "ωB97M-V single point, with a search for lower electronic states (152 atoms): 40 s on one H100.", "search for a molecule's low forms with the learned potential OrbMol-v2, 4 runs (2 to 5 atoms): 9 to 16 s each on 8 vCPUs (AMD EPYC).", "r²SCAN+rVV10 relaxation of a molecule in the DFT code, with the learned potential OrbMol-v2 choosing the steps, 4 runs (2 to 5 atoms): 12 to 18 s each on 16 vCPUs (AMD EPYC).", "r²SCAN+rVV10 single point of a molecule in the DFT code, with a search for lower electronic states, 4 runs (2 to 5 atoms): 32 to 56 s each on 8 vCPUs (AMD EPYC).", "rev-vdW-DF2 single point of a molecule in the DFT code, with a search for lower electronic states, 4 runs (2 to 5 atoms): 18 to 25 s each on 8 vCPUs (AMD EPYC).", "RPBE single point of a molecule in the DFT code, with a search for lower electronic states, 4 runs (2 to 5 atoms): 9 to 13 s each on 8 vCPUs (AMD EPYC).", "HSE06-D3(BJ) single point of a molecule in the DFT code, with a search for lower electronic states, 2 runs (2 atoms): 19 to 23 s each on 8 vCPUs (AMD EPYC).", "ωB97M-V single point of a molecule in the DFT code, with a search for lower electronic states, 2 runs (2 atoms): 66 to 90 s each on 8 vCPUs (AMD EPYC).", "HSE06-D3(BJ) single point of a molecule in the DFT code, with a search for lower electronic states, 2 runs (5 atoms): 11 to 17 s each on one H200.", "ωB97M-V single point of a molecule in the DFT code, with a search for lower electronic states, 2 runs (5 atoms): 18 to 20 s each on one H200."]}